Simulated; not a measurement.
{"formula": "(BrF4)(AsF6)", "space_group": "P-1", "property": "orbital make-up of the electronic states", "method": {"name": "r²SCAN+rVV10, with Löwdin's projections of the states", "program": "our DFT code", "known_error": "In our tests on 61 crystals, our DFT code and VASP agreed within 0.05 eV on a centre and 1 point on a share nine times in ten, but another choice of orbitals often changes a share by 10 to 60% of itself, and typically moves a centre by 0.1 eV, or by 0.3 for an early metal's d and 0.7 for a metal's p."}, "notes": ["Our DFT code projects the states on free atoms' orbitals, made orthogonal by Löwdin's method, and our own script averages over energy, so counts and shares are approximate.", "A shell's centre is the mean energy of the middle 80% of its filled states, over all its element's atoms, and its marks are the means around their 10% and 90% points. Its count includes its share of the bonds, so a formally empty shell has one too.", "What a shell has below the lowest energy that is counted, as in the 2s bands of N, O and F, is left out, so its count can be short.", "Energies are from the valence-band top, and states are counted down to −12 eV, or −17 for As 4s. A shell may have gaps between its marks, so its centre is a mean and needn't be a level. Weight in a distant band can pull a mark far out, and the centre too.", "The shares of the highest filled and the lowest empty state are means over any states that are degenerate with them. Those within 0.3 eV can differ, since a flatter band nearby can outweigh that state.", "The rest of the states lies in shells that aren't named, such as most elements' outer s, or in no orbital, as between the atoms.", "These states are calculated without spin–orbit coupling, which would split Br 4p.", "The remaining notes are on the crystal's structure and ground state.", "In a crystal of molecules, the gap in r²SCAN+rVV10 was typically 35 to 45% narrower than by G₀W₀ in our tests."], "caution": "The crystal's structure or ground state is in some doubt; see the notes after the results.", "structure": {"cell": {"a": 5.871, "b": 7.152, "c": 9.104, "alpha": 79.64, "beta": 70.97, "gamma": 80.44}, "sites": [["As", "2i", 0.0589, 0.2984, 0.2926], ["Br", "2i", 0.3822, 0.0213, 0.7518], ["F", "2i", 0.0361, 0.6913, 0.5105], ["F", "2i", 0.0846, 0.1059, 0.8223], ["F", "2i", 0.1375, 0.2581, 0.1008], ["F", "2i", 0.0823, 0.4797, 0.7479], ["F", "2i", 0.2185, 0.8048, 0.6748], ["F", "2i", 0.1945, 0.0549, 0.3341], ["F", "2i", 0.3344, 0.374, 0.2651], ["F", "2i", 0.3532, 0.901, 0.9441], ["F", "2i", 0.3849, 0.1699, 0.5735], ["F", "2i", 0.4772, 0.2048, 0.803]], "relaxed_in": "r²SCAN+rVV10", "starting_structure": "a guess, made by putting other elements into another crystal's structure, and relaxing or resizing it with learned potentials"}, "values": {"filled_shells": {"As 4s": {"electrons_per_atom": 0.6, "centre_eV": -8.39, "lower_mark_eV": -8.5, "upper_mark_eV": -7.3}, "As 4p": {"electrons_per_atom": 0.9, "centre_eV": -4.48, "lower_mark_eV": -4.8, "upper_mark_eV": -3.2}, "Br 4p": {"electrons_per_atom": 2.1, "centre_eV": -7.18, "lower_mark_eV": -7.9, "upper_mark_eV": -4.0}, "F 2p": {"electrons_per_atom": 5.4, "centre_eV": -2.25, "lower_mark_eV": -5.6, "upper_mark_eV": -0.4}}, "shares_within_0.3_eV_of_the_valence_band_top_percent": {"F 2p": 99, "the rest": 1}, "shares_within_0.3_eV_of_the_conduction_band_bottom_percent": {"Br 4p": 53, "F 2p": 39, "As 4s": 1, "As 4p": 1, "the rest": 7}, "shares_of_the_highest_filled_state_percent": {"F 2p": 99, "the rest": 1}, "shares_of_the_lowest_empty_state_percent": {"Br 4p": 53, "F 2p": 38, "As 4s": 1, "As 4p": 1, "the rest": 7}}, "ground_state": {"method": "r²SCAN+rVV10", "program": "our DFT code", "energy_above_hull_meV_per_atom": 2, "magnetic_order": "none"}, "notes_on_the_results": {"notes": ["The remaining notes are on the crystal's structure and ground state.", "The crystal's relaxation moved far from the starting structure."]}, "run_times": {"this_property": ["Our DFT code, r²SCAN+rVV10 single point with density of states (24 atoms, 60 k-points, 560-point k-mesh for the density of states): 1.7 min on 16 vCPUs (Intel Xeon)."]}}